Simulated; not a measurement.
{"reaction": "Mo(CH2CHCH2)Cp(CO)2 + CH3OH → Mo(CH3O)Cp(CO)2 + CH3CHCH2", "what": "Protolysis in the gas: the CH3O of CH3OH takes the place of CH2CHCH2 on Mo, and that leaves with its H.", "abbreviations": {"Cp": "cyclopentadienyl, C5H5", "CH2CHCH2": "allyl"}, "about": "One reaction of two uncharged molecules in the gas. The first is a precursor for atomic layer or chemical vapour deposition, a fragment of one or the product of its earlier exchanges, and the other a co-reactant, etchant, by-product or radical that it may meet. Such reactions run where doses overlap, and are only analogues of those on a surface. The reaction was listed by rule, so the same pair may react faster in another way, and its molecules may never have been made. Each is taken as a monomer, though some, such as BH3 and many of Al's, dimerise. Formulas show which atoms are joined, and no multiple bonds.", "method": {"program": "PySCF 2.15.1, in Gaussian basis sets with density fitting. Elements beyond Kr have scalar-relativistic core potentials, and lighter ones no relativity.", "search": "The learned potential OrbMol-v2 searched each molecule's shapes, conformers and spins. It sought the path from random guesses with the bonds half made, and by drawing the free molecules together, and followed each saddle down on both sides. Isomers of one complex are taken to interconvert freely.", "structures": "The lowest few forms of each molecule and the lowest path's saddles were relaxed in ωB97X-D3(BJ), in def2-TZVP with def2-SVP on C and H. So were that path's intermediates, and the reactants' complex and the deepest one where the potential binds them by over 34 kJ/mol, in one whole spin. That functional also gave the harmonic vibrations (by finite differences), the dipoles, the Mayer bond orders and the Hirshfeld charges, whose free atoms are spherical, spin-restricted Hartree–Fock ones.", "energies": "Single points on those structures in def2-TZVPD, with no counterpoise correction. ωB97M-V is the main method, and each molecule has the spin that is lowest in it. Open shells are unrestricted, and so is a singlet saddle, pair's complex or molecule with a partly filled d shell, where ωB97X-D3(BJ) finds that lower. Those states were tested for stability only in that functional, from which the others start. The d⁰ molecules of Cr, Ru and Os were tested too, unless a doubt says otherwise, but are taken as open shells only where all four functionals prefer that by 8 kJ/mol or more, since exact exchange favours it. Other singlet molecules are restricted and untested. r²SCAN has no exact exchange, and usually puts barriers too low. Spin–orbit coupling is left out, but for the levels of free O, OH and halogen atoms, which are from separate first-order PBE0 runs in our DFT code.", "thermal_terms": "Ideal gases at 1 bar, of rigid rotors with unscaled harmonic vibrations, each in one conformer. The entropy of modes under about 100 cm⁻¹ is damped by Grimme's formula. All the methods share these terms.", "rates": "Transition-state theory from the free reactants over each saddle, with Eckart's tunnelling. That is in series with their meeting, as hard spheres 5 Å across, and with the products' parting, by detailed balance with such a meeting (or for a single product, with its falling apart at kT/h). They're forward rates, in the limit of high pressure, with any complex in a steady state. An error of 10 kJ/mol changes one eightfold at 300 °C. The shared entropies' error can be tenfold too, and isn't in the spread."}, "known_errors": ["Against measurements on small molecules, ωB97M-V missed three of our five marks. Its reaction enthalpies are off by 7 kJ/mol on average (8%) in 27 cases with no transition metal, which passed, and by 20 (24%) in 14 with one, which missed. Its 16 rates of abstraction are off threefold on average, which passed. Its 12 other rates are off twentyfold, and their changes between like cases by 106%, which missed. The worst are its only two of transition metals: Ti(NMe2)4 with NH3 is ten million times too slow, for no known reason, and Fe(CO)4 with H2, which changes spin, 20,000 times too fast. Its 20 activation energies are off by 7 kJ/mol (42%), which missed. In that order CCSD(T), which lacks that Ti case, is off by 6%, 16%, elevenfold, eightfold and 21%. Four more cases have no calculated rate. Nearly all the rates are of silanes and germanes, and none is of Mo, W, Ru, Rh or Ir, nor of an exchange between centres, a silylation, an addition to an oxo or a transfer of O.", "In 47 random cases with a rate, most of them small, a separate search from other random starts gave one over ten times higher in 1 (2%), by 300,000 times, and over ten times lower in 2.", "DFT refines only the potential's lowest saddle for a stage, unless that fails. "], "molecules": {"Mo(CH2CHCH2)Cp(CO)2": {"spin": "singlet", "reacting_bonds": ["Mo–C 2.20 Å, order 0.59; summed over that group's 3 donor atoms, 1.98"], "charges_e": ["Mo +0.38"], "dipole_D": 3.95, "symmetry_number": 1}, "CH3OH": {"spin": "singlet", "reacting_bonds": ["H–O 0.96 Å, order 0.98"], "dipole_D": 1.78, "symmetry_number": 1}, "Mo(CH3O)Cp(CO)2": {"spin": "singlet", "reacting_bonds": ["Mo–O 1.90 Å, order 0.97"], "charges_e": ["Mo +0.46"], "dipole_D": 2.94, "symmetry_number": 1}, "CH3CHCH2": {"spin": "singlet", "reacting_bonds": ["H–C 1.10 Å, order 0.96"], "dipole_D": 0.39, "symmetry_number": 1}}, "reaction_enthalpy_at_298_K_kJ_mol": {"ωB97M-V": 49.5, "PW6B95-D3(BJ)": 51.3, "PBE0-D3(BJ)": 59.6, "r²SCAN-D4": 37.6, "range": "22.0 kJ/mol, 44% of their mean size", "signs": "agree"}, "of_which_zero_point_kJ_mol": -5.2, "reaction_entropy_at_298_K_J_mol_K": 30.9, "ωB97M-V_reaction_free_energy_at_1_bar_kJ_mol": {"100 °C": 38.2, "200 °C": 35.5, "300 °C": 32.9, "400 °C": 30.3}, "paths": [{"whole_spin": "singlet", "tries": 288, "path": "The lowest found. A lower one may exist.", "stages": [{"saddle_between": "the reactants' complex and the products' complex, by descents on the potential, whose saddle is like this one", "imaginary_mode_cm-1": "1230i", "enthalpy_over_the_free_reactants_at_298_K_kJ_mol": {"ωB97M-V": 92.1, "PW6B95-D3(BJ)": 93.1, "PBE0-D3(BJ)": 84.9, "r²SCAN-D4": 62.4, "range": "30.7 kJ/mol, 37% of their mean size", "signs": "agree"}, "of_which_zero_point_kJ_mol": -9.6, "entropy_at_298_K_J_mol_K": -165.2, "parting": ["Mo–C 2.46 Å, order 0.57; summed over that group's 3 donor atoms, 0.79", "H–O 1.24 Å, order 0.38"], "forming": ["Mo–O 2.10 Å, order 0.44", "H–C 1.35 Å, order 0.58"], "charge_on_the_first_reactants_atoms_e": 0.05, "structure_Å": "Mo 0.00 0.00 0.00; C -0.96 2.27 0.11; H -1.17 2.54 -0.93; H -1.85 2.09 0.72; C 0.13 2.89 0.73; H 0.17 2.82 1.83; C 1.25 3.46 0.08; H 1.97 4.01 0.70; H 1.09 3.86 -0.93; C 0.08 -0.02 2.41; H -0.03 0.86 3.04; C 1.30 -0.56 1.96; H 2.29 -0.14 2.12; C 1.02 -1.71 1.15; H 1.76 -2.36 0.68; C -0.40 -1.89 1.14; H -0.94 -2.72 0.68; C -0.98 -0.83 1.90; H -2.04 -0.69 2.11; C -1.78 -0.06 -0.81; O -2.83 -0.11 -1.28; C 0.25 -0.95 -1.69; O 0.35 -1.60 -2.64; C 2.61 0.77 -1.63; H 3.48 1.46 -1.59; H 2.99 -0.26 -1.58; H 2.10 0.90 -2.60; O 1.75 1.03 -0.55; H 1.71 2.23 -0.24"}], "lowest_complexes_found": [{"what": "the products' complex", "enthalpy_over_the_free_reactants_at_298_K_kJ_mol": {"ωB97M-V": 5.8, "PW6B95-D3(BJ)": 9.4, "PBE0-D3(BJ)": 14.6, "r²SCAN-D4": -2.4, "range": "17.0 kJ/mol, 211% of their mean size", "signs": "differ"}, "entropy_at_298_K_J_mol_K": -163.2, "parting": ["Mo–C 2.30 Å, order 0.65; summed over that group's 3 donor atoms, 1.33", "H–O 3.36 Å, order 0.00"], "forming": ["Mo–O 2.04 Å, order 0.76", "H–C 1.10 Å, order 0.96"], "charge_on_the_first_reactants_atoms_e": 0.27}]}], "rates": {"°C": [100, 200, 300, 400], "log10_rate_constant_cm3_per_molecule_and_s": {"ωB97M-V": [-27.5, -24.8, -23.0, -21.7], "PW6B95-D3(BJ)": [-27.7, -24.9, -23.1, -21.8], "PBE0-D3(BJ)": [-26.5, -24.0, -22.3, -21.1], "r²SCAN-D4": [-23.4, -21.5, -20.3, -19.4], "range": [4.3, 3.4, 2.8, 2.4]}, "ωB97M-V_log10_chance_per_collision": [-18.1, -15.5, -13.7, -12.4], "ωB97M-V_limited_at_300_°C_by": "a saddle", "ωB97M-V_tunnelling_factor_at_the_highest_saddle": [2.9, 1.9, 1.5, 1.4]}, "doubts": ["Some of these results are doubtful; see the notes after them."], "notes_on_the_results": {"doubts": ["On the potential the singlet saddle's descent towards the reactants stops in a strained form, about 71 kJ/mol over them. The way between the two wasn't sought, so the barrier may be higher."]}, "run_times": ["search over shapes, conformers and spins, with the learned potential OrbMol-v2, 4 runs (6 to 23 atoms): 12 to 249 s each on 4 vCPUs (AMD EPYC, Intel Xeon).", "ωB97X-D3(BJ) relaxations and vibrations, and single points in four functionals, in PySCF, 2 runs (20 to 23 atoms): 2,942 to 9,729 s each on 8 vCPUs (AMD EPYC, Intel Xeon).", "ωB97X-D3(BJ) relaxations and vibrations, and single points in four functionals, in PySCF, 2 runs (6 to 9 atoms): 31 to 117 s each on 4 vCPUs (AMD EPYC).", "search for a reaction's path, with the learned potential OrbMol-v2, 3 runs (29 atoms): 1,599 to 2,069 s each on 16 vCPUs (AMD EPYC).", "ωB97X-D3(BJ) saddle search and vibrations, and single points in four functionals, in PySCF (29 atoms): 4,551 s on 16 vCPUs (AMD EPYC).", "ωB97X-D3(BJ) relaxation of a complex, its vibrations, and single points in four functionals, in PySCF (29 atoms): 8,215 s on 16 vCPUs (Intel Xeon)."]}